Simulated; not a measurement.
{"formula": "Ti6Mn5In", "space_group": "Immm", "property": "magnetic ground state among collinear orders", "method": {"name": "r²SCAN", "program": "dft", "known_error": "On metals of V to Ni other than oxides and halides in our tests, it told rightly whether a magnet has a net moment or is an antiferromagnet in 82 of 96, made strong magnets' net moments 14% too large on average, and gave moments to 13 of 22 that have no magnetic order. Its competing phases and elements may have used any of our builds. Put on one zero, their energies agreed within 0.13 meV per atom in nine of ten, but about one magnetic run in fifty ended in another state."}, "notes": ["The moments are spins alone, and a site's is that within a sphere whose radius is about 0.4 of its atom's shortest bond.", "A label such as Ti1 counts that element's sites, in the structure's order.", "Moments that are too large can reverse the polarisation's sign, as they do in iron.", "In our tests r²SCAN made most magnetic metals' net moments too large, a few by over half. A weak moment can be several times too large, and even a large one may not be real.", "r²SCAN's large moments on Mn made several metals' volumes over 5% too large in our tests."], "caution": "Some of these results are doubtful; see the notes after them.", "structure": {"cell": {"a": 4.393, "b": 6.419, "c": 13.264}, "sites": [["Ti", "4g", 0, 0.2159, 0], ["Ti", "8l", 0, 0.2666, 0.3285], ["Mn", "2b", 0, 0.5, 0.5], ["Mn", "4i", 0, 0, 0.1727], ["Mn", "4j", 0.5, 0, 0.3346], ["In", "2c", 0.5, 0.5, 0]], "relaxed_in": "r²SCAN", "starting_structure": "a guess, made by putting other elements into a known structure and scaling its cell"}, "values": {"magnetic_order": "ferrimagnetic", "kind_of_order_is_decided_in_this_method": true, "net_moment_μB_per_formula_unit": 6.7, "magnetisation_T": 0.42, "site_moments_μB": {"Ti1": -0.91, "Ti2": -0.94, "Mn1": 2.36, "Mn2": 2.84, "Mn3": 3.23, "In": -0.05}, "spin_polarisation_at_fermi_level_percent": -33, "list_of_orders": [{"order": "parallel spins on Mn1, Mn2 and Mn3 with Ti1 and Ti2 opposed", "energy_meV_per_magnetic_atom": 0}, {"order": "spins opposed in none of the Mn2–Mn3 pairs at 3.10 Å, half at 3.19 Å and none of the Mn2–Mn2 pairs at 6.38 Å", "energy_meV_per_magnetic_atom": 123}, {"order": "spins opposed in none of the Mn2–Mn3 pairs at 3.10 Å, half at 3.19 Å and half of the Mn2–Mn2 pairs at 6.38 Å", "energy_meV_per_magnetic_atom": 145}, {"order": "spins opposed in all of the Mn2–Mn3 pairs at 3.10 Å, none at 3.19 Å and none of the Mn2–Mn2 pairs at 6.38 Å", "energy_meV_per_magnetic_atom": 241}]}, "ground_state": {"method": "r²SCAN", "program": "dft", "energy_above_hull_meV_per_atom": 51}, "notes_on_the_results": {"notes": ["By their coarse meshes of k-points, the list's energies can be several meV off.", "The polarisation is averaged over about 0.1 eV, and is negative since it favours the minority spin.", "This is the lowest state found from 29 collinear starts. The list's distances and energies, per Mn, are from rougher runs with fewer k-points, on the structure relaxed from parallel spins. With the two compared states relaxed and with the full k-points, the best other state whose large spins aren't parallel (spins opposed in none of the Mn2–Mn3 pairs at 3.10 Å, half at 3.19 Å and half of Mn2–Mn2 at 6.38 Å) lies 112 meV per Mn higher. The list leaves out further states, from +177 up."]}}